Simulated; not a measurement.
{"formula": "HfSn(BO3)2", "space_group": "R-3", "property": "effective masses", "method": {"name": "r²SCAN without spin–orbit coupling or phonons, as the bare bands' conductivity masses, averaged over each edge's carriers at 300 K", "program": "The DFT code and BoltzTraP2 26.3.1", "known_error": "In our tests against HSE06 with spin–orbit coupling, r²SCAN's mean masses were 8% off for the electrons of 12 semiconductors and 13% off for the holes of nine, which were mostly too light."}, "notes": ["A carrier's mass is the harmonic mean over directions.", "The distance to the next band is the least at one k-point, among the states within 0.1 eV of the edge.", "Spin–orbit coupling on its heavy atoms can change the masses markedly.", "Coordinates of k are in the reciprocal axes of the conventional cell.", "The remaining notes are on the crystal's structure and ground state.", "The gap in r²SCAN is typically 20 to 30% too narrow, by our tests."], "structure": {"cell": {"a": 5.029, "c": 16.495}, "sites": [["Hf", "3a", 0, 0, 0], ["Sn", "3b", 0, 0, 0.5], ["B", "6c", 0, 0, 0.2599], ["O", "18f", 0.0368, 0.4246, 0.4076]], "relaxed_in": "r²SCAN", "starting_structure": "a guess, made by putting other elements into a structure that a learned potential had relaxed, and scaling its cell"}, "values": {"electron_mass_mₑ": 1.1, "electron_masses_by_direction_mₑ": {"in the ab plane": 1.1, "along c": 1.1}, "electron_density_of_states_mass_mₑ": 2.8, "effective_density_of_conduction_states_at_300_K_per_cm3": 1.2e+20, "conduction_bottom_at": "zone-boundary point k = (0.5, 0, 0.5)", "distance_to_the_next_conduction_band_eV": 0.31, "hole_mass_mₑ": 1.7, "hole_masses_by_direction_mₑ": {"in the ab plane": 1.7, "along c": 1.6}, "hole_density_of_states_mass_mₑ": 5.2, "effective_density_of_valence_states_at_300_K_per_cm3": 3e+20, "valence_top_at": "near k = (0.27, 0.13, 0.65)", "distance_to_the_next_valence_band_eV": 1.23}, "ground_state": {"method": "r²SCAN", "program": "dft", "energy_above_hull_meV_per_atom": 68, "magnetic_order": "none"}, "run_times": {"this_property": ["r²SCAN single point with band energies, 2 runs (10 atoms, 81 k-points): 6 s (bands at 1 k-point) and 9 s (bands at 78 k-points) on 4 vCPUs (AMD EPYC).", "r²SCAN single point with band energies, 4 runs (10 atoms, 81 k-points): from 7 s (bands at 287 k-points) to 11 s (bands at 320 k-points) on 16 vCPUs (AMD EPYC), summing to 35 s.", "BoltzTraP2, band interpolation and Boltzmann transport (10 atoms, 3 bands, 603 irreducible k-points): 14 s on 4 vCPUs (AMD EPYC).", "Together these used 11 vCPU-minutes."]}}